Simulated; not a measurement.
{"material": "amorphous Si₅₈La₃₄Ti₈ oxide", "family": "silicate, aluminate and oxynitride glasses", "design": {"Al": 0, "Mg": 0, "Sr": 0, "La": 34, "Y": 0, "Sc": 0, "Ta": 0, "Ti": 8, "nitrogen": 0}, "nominal_atomic_percent": {"Si": 20.5, "La": 12.01, "Ti": 2.83, "O": 64.66}, "method": "One small cell of this glass, which a learned potential quenched from the melt. r²SCAN in the DFT code relaxed the atoms without spin, in a cell whose volume the potential had set, and HSE06 was run on the result. A gap lies between a cell's highest filled and lowest empty levels at Γ, so tail and defect states count. The formation energy is from the elements' crystals and O₂ and N₂ molecules, with no correction. The quench is many orders of magnitude faster than any real melt's, and the glass has no hydrogen or pores, so a deposited film may be denser or lighter. This composition may crystallise or unmix when it is really melted.", "check_against_measurements": "None of these values has been checked against measurements.", "atoms_in_the_cell": {"La": 10, "O": 51, "Si": 16, "Ti": 2}, "shows_crystalline_order": false, "formation_energy_ev_per_atom": -3.25, "r2scan_gap_ev": 3.806, "hse06_gap_ev": 5.208, "relaxation": {"converged": true, "steps": 13, "energy_change_ev": -0.211, "largest_force_left_ev_per_angstrom": 0.053}, "structure_from_the_learned_potential": {"cubic_cell_side_angstrom": 10.557, "positions_angstrom": {"La": [[7.527, 8.662, 3.007], [5.532, 2.38, 0.755], [4.84, 9.059, 0.522], [8.672, 2.117, 8.233], [5.179, 5.262, 5.92], [1.351, 4.894, 7.531], [9.645, 1.414, 2.184], [7.283, 8.499, 7.553], [1.355, 9.925, 9.425], [5.857, 1.393, 4.824]], "O": [[8.055, 10.141, 9.089], [1.379, 3.423, 3.921], [1.812, 1.128, 2.893], [5.49, 2.502, 9.111], [0.933, 7.922, 6.172], [0.988, 1.182, 0.509], [8.278, 6.797, 9.243], [8.124, 0.333, 3.792], [3.756, 7.927, 2.541], [8.621, 6.796, 6.509], [6.732, 5.062, 10.435], [5.152, 9.213, 8.771], [9.439, 7.342, 3.538], [3.618, 5.185, 4.156], [6.753, 3.905, 4.679], [10.296, 0.848, 5.116], [10.402, 8.344, 9.316], [6.463, 0.133, 0.661], [3.113, 3.538, 8.149], [0.116, 2.927, 6.824], [8.018, 4.225, 8.308], [5.021, 2.791, 6.528], [5.329, 9.707, 3.435], [7.275, 2.58, 2.466], [2.698, 5.785, 1.508], [8.838, 9.894, 1.254], [0.123, 5.439, 5.232], [9.61, 6.898, 0.876], [5.179, 4.701, 1.822], [3.89, 2.445, 3.799], [9.277, 3.556, 3.771], [3.08, 6.499, 6.758], [2.985, 2.973, 1.351], [7.905, 0.927, 6.328], [3.581, 0.534, 0.804], [8.842, 9.102, 5.503], [1.109, 7.73, 2.353], [3.727, 0.901, 8.052], [0.419, 0.543, 7.659], [7.638, 5.228, 2.448], [3.26, 8.517, 4.955], [0.185, 5.256, 2.592], [5.363, 10.103, 6.369], [6.301, 7.252, 1.392], [2.638, 8.195, 0.234], [5.684, 7.374, 4.516], [2.113, 1.509, 5.602], [6.179, 6.191, 7.953], [8.525, 1.632, 0.049], [0.178, 5.704, 9.259], [2.93, 9.137, 7.421]], "Si": [[4.528, 8.369, 3.951], [0.655, 1.466, 6.368], [7.285, 5.499, 8.928], [4.32, 2.477, 7.971], [7.986, 0.062, 0.061], [0.101, 4.442, 3.983], [8.83, 0.148, 5.255], [2.36, 2.102, 4.112], [7.668, 3.864, 3.373], [6.454, 5.645, 1.377], [10.347, 6.791, 2.29], [4.351, 10.01, 7.603], [9.845, 6.923, 9.789], [2.511, 7.37, 1.623], [2.556, 7.957, 6.307], [2.365, 1.459, 1.333]], "Ti": [[3.454, 4.481, 2.57], [9.873, 7.297, 5.462]]}}, "structure_relaxed_by_dft": {"cubic_cell_side_angstrom": 10.557, "positions_angstrom": {"La": [[7.563, 8.642, 2.961], [5.509, 2.395, 0.773], [4.843, 9.127, 0.547], [8.582, 2.128, 8.203], [5.098, 5.204, 5.85], [1.344, 4.871, 7.533], [9.657, 1.449, 2.184], [7.285, 8.536, 7.546], [1.282, 9.925, 9.369], [5.828, 1.33, 4.833]], "O": [[8.022, 10.115, 9.116], [1.312, 3.343, 4.035], [1.802, 1.121, 2.915], [5.483, 2.501, 9.148], [0.949, 7.93, 6.256], [1.045, 1.172, 0.512], [8.27, 6.803, 9.27], [8.114, 0.321, 3.768], [3.756, 7.947, 2.549], [8.787, 6.824, 6.607], [6.695, 5.089, 10.389], [5.182, 9.217, 8.803], [9.411, 7.225, 3.547], [3.485, 5.184, 4.007], [6.699, 3.899, 4.61], [10.256, 0.861, 5.073], [10.401, 8.297, 9.35], [6.528, 0.142, 0.75], [3.164, 3.534, 8.037], [0.062, 2.92, 6.815], [7.996, 4.244, 8.288], [5.152, 2.702, 6.571], [5.387, 9.638, 3.47], [7.358, 2.608, 2.405], [2.68, 5.94, 1.305], [8.921, 9.922, 1.247], [0.185, 5.475, 5.248], [9.633, 6.849, 0.901], [5.173, 4.749, 1.786], [3.894, 2.341, 3.904], [9.258, 3.631, 3.802], [3.084, 6.468, 6.725], [2.932, 3.022, 1.417], [7.89, 0.825, 6.331], [3.673, 0.641, 0.887], [8.845, 9.068, 5.43], [1.081, 7.742, 2.407], [3.75, 0.881, 8.075], [0.298, 0.535, 7.632], [7.614, 5.257, 2.415], [3.264, 8.521, 4.975], [0.3, 5.218, 2.608], [5.35, 10.042, 6.376], [6.314, 7.289, 1.348], [2.578, 8.425, 0.31], [5.635, 7.28, 4.527], [2.074, 1.461, 5.653], [6.217, 6.231, 7.873], [8.589, 1.624, 0.015], [0.162, 5.643, 9.285], [2.95, 9.096, 7.465]], "Si": [[4.531, 8.332, 3.978], [0.592, 1.461, 6.356], [7.272, 5.529, 8.887], [4.359, 2.449, 7.968], [8.018, 0.074, 0.077], [0.121, 4.44, 4.028], [8.817, 0.121, 5.221], [2.349, 2.063, 4.164], [7.663, 3.895, 3.342], [6.452, 5.684, 1.329], [10.367, 6.735, 2.317], [4.359, 9.983, 7.633], [9.84, 6.872, 9.808], [2.476, 7.506, 1.629], [2.574, 7.941, 6.326], [2.378, 1.476, 1.376]], "Ti": [[3.399, 4.651, 2.379], [9.933, 7.313, 5.48]]}}, "run_times": ["a learned potential's quench at 7 K/ps in LAMMPS, 4 melts to a run, 4 runs (399 to 402 atoms): 3,809 to 3,878 s each on 4 vCPUs (AMD EPYC).", "a learned potential's quench of 6 small cells in LAMMPS (82 atoms): 194 s on 4 vCPUs (AMD EPYC).", "r²SCAN relaxation, 6 runs (79 to 82 atoms): 59 to 116 s each on 16 vCPUs (Intel Xeon).", "r²SCAN single point, 6 runs (79 to 82 atoms): 11 to 29 s each on 16 vCPUs (Intel Xeon).", "HSE06 single point, 6 runs (79 to 82 atoms): 15 to 49 s each on 16 vCPUs (Intel Xeon)."]}